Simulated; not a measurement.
{"title": "Diffusion of Ru through TaC, as an interstitial", "series": ["Guests in TaC, between the sites", "Ru in conducting carbides, between the sites"], "method": "Plane-wave PAW DFT in our DFT code, in a neutral periodic cell of the ideal crystal, of fixed size, at 0 K, with no zero-point energy or spin–orbit coupling. The learned potential PET-OMat-S 1.0 proposed starting structures, and gives none of the values. r²SCAN relaxed them with quicker settings: a 2×2×2 k-mesh, a smearing of 0.2 eV, coarser grids, larger cores for a host's late metals, and plane waves that fade out around 390 eV. r²SCAN's energies are single points at those structures, on a 5×5×5 mesh (interpolated from a coarser one) with that cutoff at 450 eV and a search for lower electronic and magnetic states, and are extrapolated from a smearing of 0.1 eV to none. PBEsol, RPBE and optB86b-vdW gave single points on the coarse mesh, with spin only where r²SCAN has moments and with those structures stretched to each one's own lattice, and take r²SCAN's correction for the mesh. HSE06 did likewise at r²SCAN's lattice, for r²SCAN's lowest form and highest saddle alone, though a hybrid on so coarse a mesh is unreliable in a conductor. Tantalum has 13 valence electrons.", "search": "The potential found 8 forms and tried 71 paths between them. r²SCAN then made 11 relaxations, screened the saddles that could matter by single points, and made 4 climbing-image elastic bands, from bent starts. No saddle's vibrations were calculated. The search lets the guest push out a host atom that stays near, but adds no other defect to the ideal crystal. This is diffusion through the perfect lattice, while in a real film grain boundaries are often much faster.", "definitions": "The migration barrier is the highest saddle of the lowest path found on which the guest can travel without end, over the defect's lowest form. The highest saddle over the guest's own element is the solution energy plus the barrier. The guest comes from hexagonal close-packed Ru. The host's formation energy takes its carbon from diamond. A relaxation volume is by how much the defect would swell a free crystal, and directions are on the conventional cell's three axes.", "known_errors": "Interstitials' barriers in compounds haven't been checked against measurements. In tests, a final mesh 1.6 times as dense moved 9 barriers by 0.01 eV on average (0.4% of their size, and 0.03 eV at most), and 21 vacancies' formation energies by 0.03 eV on average (1.4% of their size, and 0.13 eV at most). Cells of twice the size moved 14 barriers by 0.09 eV on average (3.0% of their size, and 0.39 eV at most), and 12 vacancies' formation energies by 0.07 eV on average (2.3% of their size, and 0.29 eV at most). VASP in our DFT code's place moved 7 barriers by 0.01 eV on average (0.3% of their size, and 0.02 eV at most), and 4 vacancies' formation energies by 0.01 eV on average (0.3% of their size, and 0.02 eV at most). The search can miss a lower path or form. Of 53 routes that a test searched again, twice as hard and with other potentials, 4 ended with a saddle or a resting form over 0.1 eV lower, and 2 with one that much higher, by up to 23% of the barrier. ", "host": {"name": "TaC", "structure": "rock salt", "space_group": "Fm-3m (225)", "r²SCAN lattice constants, Å": [4.462, 4.462, 4.462], "r²SCAN bulk modulus, GPa": 336, "supercell": "128 sites, at least 12.62 Å from their images", "formation energy, eV per atom": {"r²SCAN": -0.74, "PBEsol": -0.68, "RPBE": -0.65, "optB86b-vdW": -0.7}, "r²SCAN mean Bader charges, e": {"Ta": 2.01, "C": -2.01}, "r²SCAN chemical potentials, in eV from the pure elements'": {"Ta-rich (where C vacancies cost nothing)": {"Ta": -0.85, "C": -0.63}, "C-rich": {"Ta": -1.48, "C": 0.0}}}, "values": {"migration barrier, eV": {"r²SCAN": 1.15, "PBEsol": 1.12, "RPBE": 1.13, "optB86b-vdW": 1.11, "HSE06": 1.16}, "solution energy, eV": {"r²SCAN": 8.91, "PBEsol": 9.11, "RPBE": 8.68, "optB86b-vdW": 8.95}, "highest saddle over the guest's own element, eV": {"r²SCAN": 10.06, "PBEsol": 10.23, "RPBE": 9.81, "optB86b-vdW": 10.05}, "directions": "That barrier is for travel in all three dimensions.", "agreement": "r²SCAN, PBEsol, RPBE and optB86b-vdW put the migration barrier from 1.11 to 1.15 eV, a spread of 3% of r²SCAN's value."}, "rates": {"about": "Each is log₁₀ of a rate in s⁻¹, as ν exp(−E/kT) with that functional's energy. ν is 4.4 THz, the frequency in a sine-shaped well of the limiting hop's r²SCAN height, length and mass. That leaves out the entropy and the number of equivalent hops, which can add two or more decades, and an error of 0.1 eV is 0.75 decades at 400 °C.", "one interstitial's passages over the highest saddle": {"100 °C": {"r²SCAN": -2.9, "PBEsol": -2.5, "RPBE": -2.6, "optB86b-vdW": -2.3}, "400 °C": {"r²SCAN": 4.0, "PBEsol": 4.2, "RPBE": 4.2, "optB86b-vdW": 4.4}, "800 °C": {"r²SCAN": 7.3, "PBEsol": 7.4, "RPBE": 7.3, "optB86b-vdW": 7.5}}}, "the lowest form, in r²SCAN": {"form": "The guest lies off the sites, 1.41 Å from the nearest. Empty or shared site: Ta (1.4 Å from the guest). An atom of Ta (2.2 Å from the guest) lies off the sites, 2.03 Å from an atom of C.", "guest's nearest atoms' distances, Å": {"C": [1.99, 1.99, 1.99, 2.43], "Ta": [2.2, 2.47, 2.47, 2.47]}, "guest's Bader charge, e": -0.05, "guest's Bader volume, Å³": 12.2, "guest's moment, μB": 0.0, "relaxation volume, Å³": 24.4, "atoms around the guest (x y z from it, Å)": "C -1.60 -0.83 -0.83; C 0.83 1.61 -0.83; C 0.83 -0.83 1.61; Ta 1.27 -1.27 -1.27; C -1.41 1.40 1.41; Ta 0.94 1.61 1.61; Ta -1.61 1.62 -0.95; Ta -1.61 -0.95 1.62; C 0.84 -0.84 -3.20; C 3.20 -0.84 -0.84; C 0.84 -3.20 -0.84; Ta -1.44 -0.82 -3.05; Ta 3.05 1.44 -0.82; Ta -1.44 -3.05 -0.82; Ta 0.82 1.44 -3.05; Ta 3.05 -0.82 1.44; Ta 0.82 -3.05 1.44"}, "the highest saddle, in r²SCAN": {"on a hop in which": "the guest moves 1.63 Å", "guest's nearest atoms' distances, Å": {"C": [1.93, 1.93], "Ta": [2.11, 2.39]}, "guest's Bader charge, e": -0.17, "guest's Bader volume, Å³": 12.7, "guest's moment, μB": 0.0, "relaxation volume, Å³": 24.0, "atoms around the guest (x y z from it, Å)": "C -0.94 -1.68 0.00; C 1.68 0.95 0.00; Ta -1.49 1.49 0.00; Ta 1.69 -1.69 0.00; C -0.91 0.92 -2.17; C -0.91 0.92 2.17; Ta -0.85 -1.41 2.20; Ta -0.86 -1.42 -2.20; Ta 1.41 0.85 -2.21; Ta 1.42 0.86 2.20; C 1.42 -1.42 -2.23; C 1.43 -1.42 2.23; Ta -3.13 -1.41 0.00; Ta 1.41 3.14 0.00; C -3.36 0.83 0.00; C -0.83 3.37 0.00"}, "path": {"about": "Energies here are r²SCAN's with the quicker settings, over form A, which is the lowest with the final ones. These hops can be repeated without end, and each round advances the guest by 1.58 Å along [1 1 0] on average.", "forms": {"A": {"energy, eV": 0.0, "form": "The guest lies off the sites, 1.41 Å from the nearest. Empty or shared site: Ta (1.4 Å from the guest). An atom of Ta (2.2 Å from the guest) lies off the sites, 2.03 Å from an atom of C."}}, "hops": [{"from": "A", "to": "A", "in which": "the guest moves 1.63 Å", "top, eV": 1.06}, {"from": "A", "to": "A", "in which": "the guest moves 0.85 Å", "top, eV": 0.13}]}, "run_times": ["r²SCAN relaxation of the perfect supercell, in our DFT code (128 atoms): 65 s on 16 vCPUs (AMD EPYC).", "r²SCAN single points at the full cutoff, on the fine mesh with a search for lower electronic states, and on the coarse mesh, in our DFT code, 2 runs (128 to 129 atoms): 529 to 1,094 s each on 16 vCPUs (AMD EPYC).", "single points in PBEsol, RPBE, optB86b-vdW, in our DFT code, 2 runs (128 to 129 atoms): 109 to 365 s each on 8 vCPUs (AMD EPYC).", "relaxations of a reference crystal or molecule in each functional, in our DFT code, 8 runs (1 to 8 atoms): 5 to 21 s each on 8 vCPUs (AMD EPYC).", "a search for forms and paths with the learned potential PET-OMat-S 1.0, which only proposes structures (129 atoms): 1,229 s on 8 vCPUs (AMD EPYC).", "a stretch of the search for the lowest path, which is many r²SCAN relaxations and elastic bands, in our DFT code (129 atoms): 2,485 s on 16 vCPUs (AMD EPYC).", "r²SCAN single points at the full cutoff, on the fine mesh with a search for lower electronic states, and on the coarse mesh, in our DFT code (129 atoms): 501 s on 32 vCPUs (AMD EPYC).", "single points in HSE06, in our DFT code (129 atoms): 45 s on one H200."]}